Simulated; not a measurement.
{"series": "Thermal ALD from MoF5 and SiCl4 and then H2", "what_changes": "the film or its face", "about": "These values are gathered from the members' own records, and the series may have further members that aren't given here. A pair of members is compared in the methods that have both. The methods disagree on it if two put it in opposite orders, each by more than any stated margin, and it's otherwise too close to tell if one is within that margin. Signs are counted likewise. A percentage is null where the mean size is within the margin. Agreement between methods doesn't show that they're right.", "quantities": [{"quantity": "the lowest temperature at which the precursor by itself goes on depositing its metal, or a carbide, nitride, oxide or phosphide of it, in K", "methods_and_checks": ["Our own mean-field simulations of thermal ALD on one face of the film, every 25 °C from 50 to 650 °C, with rate constants from plane-wave DFT: rev-vdW-DF2's structures and vibrations, and each functional's single points. Doses are 10 Pa of the precursor for 2 s and 100 Pa of each co-reactant for 10 s. optB88-vdW is close kin to rev-vdW-DF2, and RPBE has no dispersion, which can give a molecule a false barrier to landing. The model has only the film's own surface and buries free carbon only where a quantity says so, so it can miss the decomposition that ends a real window. It assumes that by-products never return, so that an uphill cycle can run, that a dose of Si or B limits itself, and that just one layer of a compound film can react in a cycle, and mixes freely. It also assumes that H and a co-reactant's own species don't crowd the precursor's, though in DFT's layers they do. Many windows rest on that, so a note gives rev-vdW-DF2's value with shared crowding where it differs. Each cycle has its own list of steps, whose choice can change a carbon-bearing precursor's growth hundreds of times, and decide whether there is any. A full layer can jam, since a step's products need their whole size in it, which can give a false lack of growth. Growth can be very sensitive to those sizes: making one residue 7% smaller cut one cycle's a hundredfold, and giving fragments that differ only in H their own sizes, in place of one, moved some onsets by over 200 K, in several functionals alike. Growth counts as the film's where it's near its composition, the precursor doesn't go on depositing with its residues, and no one foreign solid stays favoured, with over one atom a nm² of its foreign elements on the face, through all the doses (in unlimited growth, the precursor's) of the last cycle, or of most of the last ones where they swing. One usually is after some dose, so a real film may be impure. Growth doesn't count as self-limited where a longer dose of the precursor, or of a co-reactant with Al or Zn, was found to raise the deposit steeply, to several layers. All four functionals put every checked deposition from a halide, a carbonyl or RuO4 too far uphill, by about half of its enthalpy's mean size, so a lack of growth, or etching, may be false even where they agree. This model missed our pass mark against published processes (70% of each outcome right, and temperatures within 50 K, better than guessing their median and 75% in order). So did an earlier version, whose cases guided its changes. It ran at its own doses, on flat faces, and is fitted to no case, but wasn't built blind to any. Growth counted, self-limited or not, at any temperature that the paper tried, unless one foreign solid stayed favoured. The figures are rev-vdW-DF2's. Its new cases are too few for a pass. Of 6 processes that grew the metal, it grew it in 3, but all of those are just old cases with one more dose. In 6 that grew an oxide or a nitride, it grew no metal, but nothing else either. For 7 precursors, its temperatures of decomposition were a mean 219 K from the published ones (42% of the absolute temperature; +162 K with its sign), or 120 K (23%; +40 K) if their carbon can become graphite, against 85 K for guessing their median. Many of the published ones are only upper bounds, and one is disputed. On the old cases, which are no test of the changes, it grew the metal in 19 of the 24 that did (RPBE in 4, and rev-vdW-DF2 in 2 if every adsorbate crowds every other), and wrongly in 3 of the 11 that didn't. It was off by 78 K (16%; +58 K) in 18 lowest reported temperatures of growth, against 47 K for guessing, and by 267 K (50%; +255 K) in 8 of decomposition, or 126 K (24%; +37 K) with graphite, against 86 K. Temperatures outside 50 to 650 °C count as those ends, and without graphite 9 of the 15 precursors didn't decompose below 650 °C. Most of the processes that grew the metal burn the ligands of Ru, Rh or Ir, and none confirms the model's growth from a chloride, or of a silicide or an aluminide. The model also missed our pass mark on published processes for Co, Cu, Ni, Pt, W and four nitrides, with no silicide or aluminide among them. They were listed beforehand, but the model was then changed after runs on closely related cycles, and a few weren't calculated. In rev-vdW-DF2 it grew the metal in 13 of 15 that did (7 if every adsorbate crowds every other, and 4 in RPBE), though two of those were only a Cu precursor's own decomposition. The count stayed at 13 until more of nitrogen's steps were added, which made it 14, but that came after these results had been seen, so the gain is no test. It grew the metal in just 2 of 12 more that had been set aside as poorer tests. It grew a conducting nitride in 2 of 10 that did, and only from 450 °C. Of 28 that gave an oxide, another nitride or nothing, it wrongly grew the conductor in 11 (4 with that crowding), and nothing in 14. With O₂ or O₃ as the only co-reactant, all 12 processes of Co, Cu, Ni and W really gave oxides, but it gave the metal in 7. It was off by a mean 122 K (23% of the absolute temperature; +89 K with its sign) in 11 lowest reported temperatures of growth, most of all on the nitrides, against 79 K for guessing their median. In 11 temperatures of decomposition, many only bounds and none on Cu or Ni, it was off by 264 K (51%; +264 K), or 135 K (26%; +84 K) with graphite, against 66 K. Those figures count as 650 °C the 2 that didn't grow below that, and the 7 that didn't decompose (1 with graphite)."], "members": [{"member": "Mo₃Si(110)", "note": "None up to 923 K in rev-vdW-DF2, r²SCAN+rVV10, optB88-vdW and RPBE. MoF4 leaves as fast as its vapour pressure in the model allows at 100 °C in rev-vdW-DF2; 150 °C in optB88-vdW. That rate is an upper bound, and the pressure can be several powers of ten off, so any etching, onset or end of growth there is unsure. Near or below the simulated amounts of F*, DFT's layers rebuild the face or react, so their saturation is unsure, and a real face may go on reacting."}, {"member": "Mo₅Si₃(110)", "note": "None up to 923 K in rev-vdW-DF2, optB88-vdW and RPBE. Any metal from the precursor by itself grows at this compound face's rates, though it would soon cover the face, so such growth may be false. MoF4 leaves as fast as its vapour pressure in the model allows at 100 to 150 °C in rev-vdW-DF2; 200 to 275 °C in r²SCAN+rVV10; 150 to 225 °C in optB88-vdW. That rate is an upper bound, and the pressure can be several powers of ten off, so any etching, onset or end of growth there is unsure. Near or below the simulated amounts of F*, DFT's layers rebuild the face or react, so their saturation is unsure, and a real face may go on reacting.", "r²SCAN+rVV10": 523.0}, {"member": "hexagonal MoSi₂(10-11)", "note": "None up to 923 K in rev-vdW-DF2, r²SCAN+rVV10, optB88-vdW and RPBE. MoF4 leaves as fast as its vapour pressure in the model allows at 100 °C in rev-vdW-DF2; 150 °C in optB88-vdW. That rate is an upper bound, and the pressure can be several powers of ten off, so any etching, onset or end of growth there is unsure. Near or below the simulated amounts of F*, DFT's layers rebuild the face or react, so their saturation is unsure, and a real face may go on reacting."}, {"member": "tetragonal MoSi₂(110)", "note": "None up to 923 K in r²SCAN+rVV10 and RPBE. Any metal from the precursor by itself grows at this compound face's rates, though it would soon cover the face, so such growth may be false. MoF3 or MoF4 leaves as fast as its vapour pressure in the model allows at 100 to 150 °C in rev-vdW-DF2; 200 to 325 and 475 °C in r²SCAN+rVV10; 150 to 250 °C in optB88-vdW. That rate is an upper bound, and the pressure can be several powers of ten off, so any etching, onset or end of growth there is unsure.", "rev-vdW-DF2": 698.0, "optB88-vdW": 698.0}, {"member": "tetragonal MoSi₂(112)", "note": "None up to 923 K in RPBE. Perhaps lower in rev-vdW-DF2 and optB88-vdW. Any metal from the precursor by itself grows at this compound face's rates, though it would soon cover the face, so such growth may be false. MoF4 leaves as fast as its vapour pressure in the model allows at 100 to 175 °C in rev-vdW-DF2; 200 to 275 °C in r²SCAN+rVV10; 150 to 275 °C in optB88-vdW. That rate is an upper bound, and the pressure can be several powers of ten off, so any etching, onset or end of growth there is unsure. Near or below the simulated amounts of F*, DFT's layers rebuild the face or react, so their saturation is unsure, and a real face may go on reacting.", "rev-vdW-DF2": 323.0, "r²SCAN+rVV10": 398.0, "optB88-vdW": 323.0}]}, {"quantity": "the width of the film's window of self-limited growth up to 400 °C, in K (25 for each temperature in it)", "methods_and_checks": ["Our own mean-field simulations of thermal ALD on one face of the film, every 25 °C from 50 to 650 °C, with rate constants from plane-wave DFT: rev-vdW-DF2's structures and vibrations, and each functional's single points. Doses are 10 Pa of the precursor for 2 s and 100 Pa of each co-reactant for 10 s. optB88-vdW is close kin to rev-vdW-DF2, and RPBE has no dispersion, which can give a molecule a false barrier to landing. The model has only the film's own surface and buries free carbon only where a quantity says so, so it can miss the decomposition that ends a real window. It assumes that by-products never return, so that an uphill cycle can run, that a dose of Si or B limits itself, and that just one layer of a compound film can react in a cycle, and mixes freely. It also assumes that H and a co-reactant's own species don't crowd the precursor's, though in DFT's layers they do. Many windows rest on that, so a note gives rev-vdW-DF2's value with shared crowding where it differs. Each cycle has its own list of steps, whose choice can change a carbon-bearing precursor's growth hundreds of times, and decide whether there is any. A full layer can jam, since a step's products need their whole size in it, which can give a false lack of growth. Growth can be very sensitive to those sizes: making one residue 7% smaller cut one cycle's a hundredfold, and giving fragments that differ only in H their own sizes, in place of one, moved some onsets by over 200 K, in several functionals alike. Growth counts as the film's where it's near its composition, the precursor doesn't go on depositing with its residues, and no one foreign solid stays favoured, with over one atom a nm² of its foreign elements on the face, through all the doses (in unlimited growth, the precursor's) of the last cycle, or of most of the last ones where they swing. One usually is after some dose, so a real film may be impure. Growth doesn't count as self-limited where a longer dose of the precursor, or of a co-reactant with Al or Zn, was found to raise the deposit steeply, to several layers. All four functionals put every checked deposition from a halide, a carbonyl or RuO4 too far uphill, by about half of its enthalpy's mean size, so a lack of growth, or etching, may be false even where they agree. This model missed our pass mark against published processes (70% of each outcome right, and temperatures within 50 K, better than guessing their median and 75% in order). So did an earlier version, whose cases guided its changes. It ran at its own doses, on flat faces, and is fitted to no case, but wasn't built blind to any. Growth counted, self-limited or not, at any temperature that the paper tried, unless one foreign solid stayed favoured. The figures are rev-vdW-DF2's. Its new cases are too few for a pass. Of 6 processes that grew the metal, it grew it in 3, but all of those are just old cases with one more dose. In 6 that grew an oxide or a nitride, it grew no metal, but nothing else either. For 7 precursors, its temperatures of decomposition were a mean 219 K from the published ones (42% of the absolute temperature; +162 K with its sign), or 120 K (23%; +40 K) if their carbon can become graphite, against 85 K for guessing their median. Many of the published ones are only upper bounds, and one is disputed. On the old cases, which are no test of the changes, it grew the metal in 19 of the 24 that did (RPBE in 4, and rev-vdW-DF2 in 2 if every adsorbate crowds every other), and wrongly in 3 of the 11 that didn't. It was off by 78 K (16%; +58 K) in 18 lowest reported temperatures of growth, against 47 K for guessing, and by 267 K (50%; +255 K) in 8 of decomposition, or 126 K (24%; +37 K) with graphite, against 86 K. Temperatures outside 50 to 650 °C count as those ends, and without graphite 9 of the 15 precursors didn't decompose below 650 °C. Most of the processes that grew the metal burn the ligands of Ru, Rh or Ir, and none confirms the model's growth from a chloride, or of a silicide or an aluminide. The model also missed our pass mark on published processes for Co, Cu, Ni, Pt, W and four nitrides, with no silicide or aluminide among them. They were listed beforehand, but the model was then changed after runs on closely related cycles, and a few weren't calculated. In rev-vdW-DF2 it grew the metal in 13 of 15 that did (7 if every adsorbate crowds every other, and 4 in RPBE), though two of those were only a Cu precursor's own decomposition. The count stayed at 13 until more of nitrogen's steps were added, which made it 14, but that came after these results had been seen, so the gain is no test. It grew the metal in just 2 of 12 more that had been set aside as poorer tests. It grew a conducting nitride in 2 of 10 that did, and only from 450 °C. Of 28 that gave an oxide, another nitride or nothing, it wrongly grew the conductor in 11 (4 with that crowding), and nothing in 14. With O₂ or O₃ as the only co-reactant, all 12 processes of Co, Cu, Ni and W really gave oxides, but it gave the metal in 7. It was off by a mean 122 K (23% of the absolute temperature; +89 K with its sign) in 11 lowest reported temperatures of growth, most of all on the nitrides, against 79 K for guessing their median. In 11 temperatures of decomposition, many only bounds and none on Cu or Ni, it was off by 264 K (51%; +264 K), or 135 K (26%; +84 K) with graphite, against 66 K. Those figures count as 650 °C the 2 that didn't grow below that, and the 7 that didn't decompose (1 with graphite)."], "members": [{"member": "Mo₃Si(110)", "note": "MoF4 leaves as fast as its vapour pressure in the model allows at 100 to 125 °C in rev-vdW-DF2; 200 to 250 °C in r²SCAN+rVV10; 150 to 175 °C in optB88-vdW. That rate is an upper bound, and the pressure can be several powers of ten off, so any etching, onset or end of growth there is unsure. Up to 400 °C the film is etched as MoF4 in only some functionals (300 to 400 °C in RPBE), so that may be their error. Near or below the simulated amounts of F*, DFT's layers rebuild the face or react, so their saturation is unsure, and a real face may go on reacting.", "rev-vdW-DF2": 0.0, "r²SCAN+rVV10": 0.0, "optB88-vdW": 0.0, "RPBE": 0.0}, {"member": "Mo₅Si₃(110)", "note": "Any metal from the precursor by itself grows at this compound face's rates, though it would soon cover the face, so such growth may be false. MoF4 leaves as fast as its vapour pressure in the model allows at 100 to 150 °C in rev-vdW-DF2; 200 to 275 °C in r²SCAN+rVV10; 150 to 225 °C in optB88-vdW. That rate is an upper bound, and the pressure can be several powers of ten off, so any etching, onset or end of growth there is unsure. Growth counts as self-limited at 575 to 650 °C in r²SCAN+rVV10, though it's unlimited at a lower temperature. Only thresholds tell the two apart, so it may still rise in step with the dose. Near or below the simulated amounts of F*, DFT's layers rebuild the face or react, so their saturation is unsure, and a real face may go on reacting.", "rev-vdW-DF2": 0.0, "r²SCAN+rVV10": 0.0, "optB88-vdW": 0.0, "RPBE": 0.0}, {"member": "hexagonal MoSi₂(10-11)", "note": "MoF4 leaves as fast as its vapour pressure in the model allows at 100 °C in rev-vdW-DF2; 150 °C in optB88-vdW. That rate is an upper bound, and the pressure can be several powers of ten off, so any etching, onset or end of growth there is unsure. Near or below the simulated amounts of F*, DFT's layers rebuild the face or react, so their saturation is unsure, and a real face may go on reacting.", "rev-vdW-DF2": 0.0, "r²SCAN+rVV10": 0.0, "optB88-vdW": 0.0, "RPBE": 0.0}, {"member": "tetragonal MoSi₂(110)", "note": "Any metal from the precursor by itself grows at this compound face's rates, though it would soon cover the face, so such growth may be false. MoF3 or MoF4 leaves as fast as its vapour pressure in the model allows at 100 to 150 °C in rev-vdW-DF2; 200 to 325 and 475 °C in r²SCAN+rVV10; 150 to 250 °C in optB88-vdW. That rate is an upper bound, and the pressure can be several powers of ten off, so any etching, onset or end of growth there is unsure. At 175 to 200 °C in rev-vdW-DF2 the cycles don't settle, but swing, and their mean is given. Such swings need the model's uniform layer, and may not be real. Up to 400 °C the film is etched as MoCl4 in only some functionals (350 to 400 °C in RPBE), so that may be their error.", "rev-vdW-DF2": 0.0, "r²SCAN+rVV10": 0.0, "optB88-vdW": 0.0, "RPBE": 0.0}, {"member": "tetragonal MoSi₂(112)", "note": "Any metal from the precursor by itself grows at this compound face's rates, though it would soon cover the face, so such growth may be false. MoF4 leaves as fast as its vapour pressure in the model allows at 100 to 175 °C in rev-vdW-DF2; 200 to 275 °C in r²SCAN+rVV10; 150 to 275 °C in optB88-vdW. That rate is an upper bound, and the pressure can be several powers of ten off, so any etching, onset or end of growth there is unsure. Growth counts as self-limited at 500 to 650 °C in r²SCAN+rVV10; 550 to 600 °C in optB88-vdW, though it's unlimited at a lower temperature. Only thresholds tell the two apart, so it may still rise in step with the dose. Near or below the simulated amounts of F*, DFT's layers rebuild the face or react, so their saturation is unsure, and a real face may go on reacting.", "rev-vdW-DF2": 0.0, "r²SCAN+rVV10": 0.0, "optB88-vdW": 0.0, "RPBE": 0.0}], "agreement": {"margin": 25.0, "all methods but RPBE": {"on_each_member's_sign": {"agree": 0, "disagree": 0, "too_close_to_tell": 5}, "on_each_pair's_order": {"agree": 0, "disagree": 0, "too_close_to_tell": 10}}, "all methods": {"on_each_member's_sign": {"agree": 0, "disagree": 0, "too_close_to_tell": 5}, "on_each_pair's_order": {"agree": 0, "disagree": 0, "too_close_to_tell": 10}}, "r²SCAN+rVV10 against rev-vdW-DF2": {"on_each_member's_sign": {"agree": 0, "disagree": 0, "too_close_to_tell": 5}, "on_each_pair's_order": {"agree": 0, "disagree": 0, "too_close_to_tell": 10}, "mean_difference": 0.0, "mean_absolute_difference_as_percent_of_the_mean_size": null, "mean_absolute_difference_in_changes_between_members_as_percent_of_their_mean_size": null}, "optB88-vdW against rev-vdW-DF2": {"on_each_member's_sign": {"agree": 0, "disagree": 0, "too_close_to_tell": 5}, "on_each_pair's_order": {"agree": 0, "disagree": 0, "too_close_to_tell": 10}, "mean_difference": 0.0, "mean_absolute_difference_as_percent_of_the_mean_size": null, "mean_absolute_difference_in_changes_between_members_as_percent_of_their_mean_size": null}, "RPBE against rev-vdW-DF2": {"on_each_member's_sign": {"agree": 0, "disagree": 0, "too_close_to_tell": 5}, "on_each_pair's_order": {"agree": 0, "disagree": 0, "too_close_to_tell": 10}, "mean_difference": 0.0, "mean_absolute_difference_as_percent_of_the_mean_size": null, "mean_absolute_difference_in_changes_between_members_as_percent_of_their_mean_size": null}}}]}